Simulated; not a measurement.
{"formula": "Li8Cu5O10", "space_group": "Cm", "property": "altermagnetism and spin splitting", "method": {"name": "r²SCAN", "program": "dft", "known_error": "Its classing of a given order agreed with a second analysis for all 137 antiferromagnets in our tests, so it is as sure as the calculated order and structure."}, "notes": ["These values belong to the calculated collinear order, which may well not be the real one, and another order would have others.", "In the calculated order, spins are parallel out to 2.67 Å, and opposed in all of the Cu1–Cu3 pairs at 3.57 Å and in all at 3.59 Å. An element's sites are numbered as they come in the structure. The real crystal's pattern can be another.", "The remaining notes are on the crystal's structure and ground state.", "r²SCAN can choose the wrong magnetic order, or give one to a crystal that really has none."], "caution": "The crystal's structure or ground state is in some doubt; see the notes after the results.", "values": {"is_altermagnet": false, "largest_spin_moment_within_a_sphere_μB": 0.62}, "structure": {"cell": {"a": 6.606, "b": 13.605, "c": 5.259, "beta": 108.77}, "sites": [["Li", "2a", 0, 0, 0], ["Li", "2a", 0.4243, 0, 0.9548], ["Li", "4b", 0.1107, 0.1192, 0.7404], ["Li", "4b", 0.183, 0.3834, 0.7836], ["Li", "4b", 0.4256, 0.2252, 0.9271], ["Cu", "2a", 0.3192, 0, 0.4045], ["Cu", "4b", 0.2968, 0.1999, 0.3653], ["Cu", "4b", 0.2989, 0.4019, 0.3305], ["O", "2a", 0.7317, 0, 0.055], ["O", "2a", 0.9156, 0, 0.6091], ["O", "4b", 0.229, 0.2898, 0.0928], ["O", "4b", 0.2434, 0.0974, 0.1242], ["O", "4b", 0.3526, 0.3034, 0.601], ["O", "4b", 0.3714, 0.111, 0.6466]], "relaxed_in": "r²SCAN", "starting_structure": "a guess, made by putting other elements into another crystal's structure, and relaxing or resizing it with learned potentials"}, "ground_state": {"method": "r²SCAN", "program": "dft", "energy_above_hull_meV_per_atom": 28, "magnetic_order": "antiferromagnetic"}, "notes_on_the_results": {"notes": ["It isn't an altermagnet, since a translation takes one spin's atoms to the other's, which makes the two spins' bands the same at every k-point. None of the orders that were searched is one.", "The remaining notes are on the crystal's structure and ground state.", "Without a U, the gap in r²SCAN of a compound with moments on an open d shell can be several times too narrow."]}}